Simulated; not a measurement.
{"series": "Wet etching by F⁻, with 2 further water molecules: Si–NH₂, with NH₂ or OH on the centre", "what_changes": "the number of OH groups on the centre", "about": "These values are gathered from the members' own records, and the series may have further members that aren't given here. A pair of members is compared in the methods that have both. The methods disagree on it if two put it in opposite orders, each by more than any stated margin, and it's otherwise too close to tell if one is within that margin. Signs are counted likewise. A percentage is null where the mean size is within the margin. Agreement between methods doesn't show that they're right.", "quantities": [{"quantity": "the free-energy barrier at 25 °C, in kJ/mol, as the largest rise from the separate reactants, their complex or an intermediate", "methods_and_checks": ["Each cluster is a free molecule, whose name gives the bond that breaks after a dash, or as atoms 1 and 2 of its SMILES, and one step's rate isn't a film's etch rate. The functionals' values are def2-TZVPD single points by PySCF 2.15.1, in SMD water unless another continuum is named, on B3LYP-D4's structures, which a learned potential proposed, and with B3LYP-D4's vibrations. Any CCSD(T) is Psi4 1.11's DLPNO, with MP2's correction to the basis limit and ωB97M-V's solvation. The separate reactants are the cluster alone, and the etchant with its waters, each at 1 mol/L but for water, which is pure. Every method's barrier is along the path whose top is the lowest found by ωB97M-V, though it may start from a minimum beside that path, and every method's highest free energy is on that same path, which needn't be the lowest by the other methods. These calculations missed their check against measurements. ωB97M-V's barriers are 13 kJ/mol (17%) off on average for molecules in water, and order 49 of 53 clearly different pairs rightly, but its differences are about as far off as the measured ones are large. Against films' etch rates it's 27 kJ/mol (30%) off for Si, Ge and their compounds, and 44 (54%) too low for metals' oxides. It orders only 24 of 35 clear pairs of films rightly, and wrongly makes nitride faster than silica in dilute HF, and Ge slower than Si in H₂O₂."], "members": [{"member": "Si(NH₂)₃–NH₂", "note": "Associative.", "ωB97M-V": 65.4, "PBE0-D3(BJ)": 69.9, "r²SCAN-D4": 61.7, "LC-ωPBE-D3(BJ)": 74.3, "CCSD(T)": 68.8, "ωB97M-V in C-PCM": 69.6}, {"member": "Si(OH)₃–NH₂", "note": "Associative.", "ωB97M-V": 33.9, "PBE0-D3(BJ)": 38.4, "r²SCAN-D4": 35.4, "LC-ωPBE-D3(BJ)": 41.6, "CCSD(T)": 37.2, "ωB97M-V in C-PCM": 35.8}], "agreement": {"margin": 4.0, "all methods": {"on_each_member's_sign": {"agree": 2, "disagree": 0}, "on_each_pair's_order": {"agree": 1, "disagree": 0}}, "PBE0-D3(BJ) against ωB97M-V": {"on_each_member's_sign": {"agree": 2, "disagree": 0}, "on_each_pair's_order": {"agree": 1, "disagree": 0}, "mean_difference": 4.5, "mean_absolute_difference_as_percent_of_the_mean_size": 9.1, "mean_absolute_difference_in_changes_between_members_as_percent_of_their_mean_size": 0.0}, "r²SCAN-D4 against ωB97M-V": {"on_each_member's_sign": {"agree": 2, "disagree": 0}, "on_each_pair's_order": {"agree": 1, "disagree": 0}, "mean_difference": -1.1, "mean_absolute_difference_as_percent_of_the_mean_size": 5.2, "mean_absolute_difference_in_changes_between_members_as_percent_of_their_mean_size": 16.5}, "LC-ωPBE-D3(BJ) against ωB97M-V": {"on_each_member's_sign": {"agree": 2, "disagree": 0}, "on_each_pair's_order": {"agree": 1, "disagree": 0}, "mean_difference": 8.3, "mean_absolute_difference_as_percent_of_the_mean_size": 16.7, "mean_absolute_difference_in_changes_between_members_as_percent_of_their_mean_size": 3.8}, "CCSD(T) against ωB97M-V": {"on_each_member's_sign": {"agree": 2, "disagree": 0}, "on_each_pair's_order": {"agree": 1, "disagree": 0}, "mean_difference": 3.35, "mean_absolute_difference_as_percent_of_the_mean_size": 6.7, "mean_absolute_difference_in_changes_between_members_as_percent_of_their_mean_size": 0.3}, "ωB97M-V in C-PCM against ωB97M-V": {"on_each_member's_sign": {"agree": 2, "disagree": 0}, "on_each_pair's_order": {"agree": 1, "disagree": 0}, "mean_difference": 3.05, "mean_absolute_difference_as_percent_of_the_mean_size": 6.1, "mean_absolute_difference_in_changes_between_members_as_percent_of_their_mean_size": 7.3}}}, {"quantity": "the path's highest free energy above the separate reactants at 25 °C, in kJ/mol", "methods_and_checks": ["Each cluster is a free molecule, whose name gives the bond that breaks after a dash, or as atoms 1 and 2 of its SMILES, and one step's rate isn't a film's etch rate. The functionals' values are def2-TZVPD single points by PySCF 2.15.1, in SMD water unless another continuum is named, on B3LYP-D4's structures, which a learned potential proposed, and with B3LYP-D4's vibrations. Any CCSD(T) is Psi4 1.11's DLPNO, with MP2's correction to the basis limit and ωB97M-V's solvation. The separate reactants are the cluster alone, and the etchant with its waters, each at 1 mol/L but for water, which is pure. Every method's barrier is along the path whose top is the lowest found by ωB97M-V, though it may start from a minimum beside that path, and every method's highest free energy is on that same path, which needn't be the lowest by the other methods. These calculations missed their check against measurements. ωB97M-V's barriers are 13 kJ/mol (17%) off on average for molecules in water, and order 49 of 53 clearly different pairs rightly, but its differences are about as far off as the measured ones are large. Against films' etch rates it's 27 kJ/mol (30%) off for Si, Ge and their compounds, and 44 (54%) too low for metals' oxides. It orders only 24 of 35 clear pairs of films rightly, and wrongly makes nitride faster than silica in dilute HF, and Ge slower than Si in H₂O₂."], "members": [{"member": "Si(NH₂)₃–NH₂", "ωB97M-V": 65.4, "PBE0-D3(BJ)": 69.9, "r²SCAN-D4": 61.7, "LC-ωPBE-D3(BJ)": 74.3, "CCSD(T)": 68.8, "ωB97M-V in C-PCM": 69.6}, {"member": "Si(OH)₃–NH₂", "ωB97M-V": 33.9, "PBE0-D3(BJ)": 37.8, "r²SCAN-D4": 30.3, "LC-ωPBE-D3(BJ)": 41.6, "CCSD(T)": 37.2, "ωB97M-V in C-PCM": 35.8}], "agreement": {"margin": 4.0, "all methods": {"on_each_member's_sign": {"agree": 2, "disagree": 0}, "on_each_pair's_order": {"agree": 1, "disagree": 0}}, "PBE0-D3(BJ) against ωB97M-V": {"on_each_member's_sign": {"agree": 2, "disagree": 0}, "on_each_pair's_order": {"agree": 1, "disagree": 0}, "mean_difference": 4.2, "mean_absolute_difference_as_percent_of_the_mean_size": 8.5, "mean_absolute_difference_in_changes_between_members_as_percent_of_their_mean_size": 1.9}, "r²SCAN-D4 against ωB97M-V": {"on_each_member's_sign": {"agree": 2, "disagree": 0}, "on_each_pair's_order": {"agree": 1, "disagree": 0}, "mean_difference": -3.65, "mean_absolute_difference_as_percent_of_the_mean_size": 7.4, "mean_absolute_difference_in_changes_between_members_as_percent_of_their_mean_size": 0.3}, "LC-ωPBE-D3(BJ) against ωB97M-V": {"on_each_member's_sign": {"agree": 2, "disagree": 0}, "on_each_pair's_order": {"agree": 1, "disagree": 0}, "mean_difference": 8.3, "mean_absolute_difference_as_percent_of_the_mean_size": 16.7, "mean_absolute_difference_in_changes_between_members_as_percent_of_their_mean_size": 3.8}, "CCSD(T) against ωB97M-V": {"on_each_member's_sign": {"agree": 2, "disagree": 0}, "on_each_pair's_order": {"agree": 1, "disagree": 0}, "mean_difference": 3.35, "mean_absolute_difference_as_percent_of_the_mean_size": 6.7, "mean_absolute_difference_in_changes_between_members_as_percent_of_their_mean_size": 0.3}, "ωB97M-V in C-PCM against ωB97M-V": {"on_each_member's_sign": {"agree": 2, "disagree": 0}, "on_each_pair's_order": {"agree": 1, "disagree": 0}, "mean_difference": 3.05, "mean_absolute_difference_as_percent_of_the_mean_size": 6.1, "mean_absolute_difference_in_changes_between_members_as_percent_of_their_mean_size": 7.3}}}]}